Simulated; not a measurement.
{"formula": "K2TeF6", "space_group": "P31c", "property": "Bader charges", "method": {"name": "r²SCAN, with Bader's analysis of the density", "program": "our DFT code", "known_error": "In our tests on over 100 crystals, our DFT code's and VASP's mean charges of an element differed by 0.01 e in the median, and by about 0.3 e at most, in perchlorates, where our DFT code's match a calculation with all the electrons."}, "notes": ["A Bader charge is not an oxidation state: in a salt it's usually smaller, and in an alloy it also counts how the atoms share the space.", "Our own script averages the atoms' charges, and gives any maximum of the density on a bond between two like atoms of a non-metal or metalloid to those atoms.", "The values leave out spin–orbit coupling.", "The remaining notes are on the crystal's structure and ground state.", "The gap of a halide in r²SCAN is typically 25 to 35% too narrow, by our tests.", "With spin–orbit coupling a gap in r²SCAN is usually too narrow, so it needn't be nearer the real one than the gap without."], "values": {"mean_charges_e": {"K": 0.91, "Te": 2.74, "F": -0.76}, "mean_basin_volumes_Å3": {"K": 19.1, "Te": 15.9, "F": 15.5}}, "structure": {"cell": {"a": 6.515, "c": 8.01}, "sites": [["K", "2a", 0, 0, 0], ["K", "2b", "1/3", "2/3", 0.2285], ["Te", "2b", "1/3", "2/3", 0.6941], ["F", "6c", 0.0599, 0.3119, 0.7545], ["F", "6c", 0.0845, 0.6111, 0.5318]], "relaxed_in": "r²SCAN", "starting_structure": "a guess, made by putting other elements into another crystal's structure, and relaxing or resizing it with learned potentials"}, "ground_state": {"method": "r²SCAN", "program": "our DFT code", "energy_above_hull_meV_per_atom": 0, "magnetic_order": "none"}, "run_times": {"this_property": ["Our DFT code, r²SCAN single point with Bader charges (18 atoms, 150 k-points): 23 s on 4 vCPUs (AMD EPYC)."]}}